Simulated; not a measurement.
{"series": "Core-level shifts of the host's atoms around an interstitial guest next to an interstitial H in silicon", "what_changes": "the guest and the charge, and with them at times the shape or the kind of site", "about": "These values are gathered from the members' own records, and the series may have further members that aren't given here. A pair of members is compared in the methods that have both. The methods disagree on it if two put it in opposite orders, each by more than any stated margin, and it's otherwise too close to tell if one is within that margin. Signs are counted likewise. A percentage is null where the mean size is within the margin. Agreement between methods doesn't show that they're right.", "quantities": [{"quantity": "the Si 2p shift of the defect's own Si, or else of the one whose bonds it changes most, or if our count of bonds finds none, of the one within 5.5 Å that has the largest initial-state shift, against its own site in the perfect crystal (or, if it's on none, the mean of the sites), in eV", "methods_and_checks": ["Each is a ΔSCF shift in VASP, with a whole core hole, on r²SCAN's structure in a cell of 216 sites, and is positive for a higher binding energy. A small v is a vacancy. This method missed its lab check: r²SCAN's shifts of hosts' atoms were a mean 56% off those measured for the same bonds at surfaces, at interfaces and in films, mostly too large at charged defects and too small at neutral ones, and its shifts of guests were 89% off. That of Si–H in silicon had the wrong sign, and no metal's line was checked. In our tests on a few gas molecules, the frozen core of this PAW file for Si made Si 2p shifts about 10% larger than all-electron ΔSCF's in PySCF with bonds to F or Cl, and about 20% with bonds to O. With one k-point, atoms that should be alike beside a deep defect in silicon can differ in their places and shifts, and the most shifted of them is the one given. "], "members": [{"member": "C_i–H_i(-1)", "note": "The Si is on or near a site of its own, 1.9 Å from the nearest part of the defect, and has 1 C at 1.88 Å and 2 Si at 2.30 to 2.31 Å.", "r²SCAN": -0.94, "HSE06": -1.02, "PBEsol": -0.82}, {"member": "H_i–H_i(0)", "note": "The Si is on or near a site of its own, 2.2 Å from the nearest part of the defect, and has 4 Si at 2.35 to 2.39 Å. It was chosen for its initial-state shift.", "r²SCAN": 0.05, "HSE06": 0.06, "PBEsol": 0.05}, {"member": "H_i–N_i(0)", "note": "The Si is on or near a site of its own, 1.7 Å from the nearest part of the defect, and has 1 N at 1.71 Å and 3 Si at 2.32 to 2.34 Å. Another Si shifts the other way, by -0.22 eV in r²SCAN.", "r²SCAN": 0.17, "HSE06": 0.15, "PBEsol": 0.13}, {"member": "H_i–O_i(+1)", "note": "The Si is on or near a site of its own, 1.6 Å from the nearest part of the defect, and has 1 H at 1.58 Å, 1 O at 1.61 Å and 2 Si at 2.30 to 2.31 Å. With the hole the lowest empty level lies only 0.14 eV in PBEsol above the highest filled one, at this k-point, and the far atoms feel only part of the charge that they do of a hole in the perfect crystal (72% in PBEsol). So some charge may have fallen towards that hole, or another final state may lie close by, and this shift is less sure.", "r²SCAN": 1.64, "HSE06": 1.71, "PBEsol": 1.42}, {"member": "H_i–O_i(-1)", "note": "The Si is on or near a site of its own, 1.6 Å from the nearest part of the defect, and has 1 H at 1.63 Å, 1 O at 1.68 Å and 3 Si at 2.33 Å.", "r²SCAN": -0.35, "HSE06": -0.39, "PBEsol": -0.36}], "agreement": {"margin": 0.1, "all methods": {"on_each_member's_sign": {"agree": 4, "disagree": 0, "too_close_to_tell": 1}, "on_each_pair's_order": {"agree": 9, "disagree": 0, "too_close_to_tell": 1}}, "HSE06 against r²SCAN": {"on_each_member's_sign": {"agree": 4, "disagree": 0, "too_close_to_tell": 1}, "on_each_pair's_order": {"agree": 9, "disagree": 0, "too_close_to_tell": 1}, "mean_difference": -0.012, "mean_absolute_difference_as_percent_of_the_mean_size": 7.0, "mean_absolute_difference_in_changes_between_members_as_percent_of_their_mean_size": 6.2}, "PBEsol against r²SCAN": {"on_each_member's_sign": {"agree": 4, "disagree": 0, "too_close_to_tell": 1}, "on_each_pair's_order": {"agree": 9, "disagree": 0, "too_close_to_tell": 1}, "mean_difference": -0.03, "mean_absolute_difference_as_percent_of_the_mean_size": 12.4, "mean_absolute_difference_in_changes_between_members_as_percent_of_their_mean_size": 12.7}}}]}